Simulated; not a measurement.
{"reaction": "Ni(CO)3 + Cl2 → NiCl2(CO)3", "what": "Oxidative addition in the gas: the metal inserts into the Cl–Cl bond of Cl2.", "about": "One reaction of two uncharged molecules in the gas. The first is a precursor for atomic layer or chemical vapour deposition, a fragment of one or the product of its earlier exchanges, and the other a co-reactant, etchant, by-product or radical that it may meet. Such reactions run where doses overlap, and are only analogues of those on a surface. The reaction was listed by rule, so the same pair may react faster in another way, and its molecules may never have been made. Each is taken as a monomer, though some, such as BH3 and many of Al's, dimerise. Formulas show which atoms are joined, and no multiple bonds.", "method": {"program": "PySCF 2.15.1, in Gaussian basis sets with density fitting. Elements beyond Kr have scalar-relativistic core potentials, and lighter ones no relativity.", "search": "The learned potential OrbMol-v2 searched each molecule's shapes, conformers and spins. It sought the path from random guesses with the bonds half made, and by drawing the free molecules together, and followed each saddle down on both sides. Isomers of one complex are taken to interconvert freely.", "structures": "The lowest few forms of each molecule and the lowest path's saddles were relaxed in ωB97X-D3(BJ), in def2-TZVP with def2-SVP on C and H. So were that path's intermediates, and the reactants' complex and the deepest one where the potential binds them by over 34 kJ/mol, in one whole spin. That functional also gave the harmonic vibrations (by finite differences), the dipoles, the Mayer bond orders and the Hirshfeld charges, whose free atoms are spherical, spin-restricted Hartree–Fock ones.", "energies": "Single points on those structures in def2-TZVPD, with no counterpoise correction. ωB97M-V is the main method, and each molecule has the spin that is lowest in it. Open shells are unrestricted, and so is a singlet saddle, pair's complex or molecule with a partly filled d shell, where ωB97X-D3(BJ) finds that lower. Those states were tested for stability only in that functional, from which the others start. The d⁰ molecules of Cr, Ru and Os were tested too, unless a doubt says otherwise, but are taken as open shells only where all four functionals prefer that by 8 kJ/mol or more, since exact exchange favours it. Other singlet molecules are restricted and untested. r²SCAN has no exact exchange, and usually puts barriers too low. Spin–orbit coupling is left out, but for the levels of free O, OH and halogen atoms, which are from separate first-order PBE0 runs in our DFT code.", "CCSD(T)": "On restricted Hartree–Fock orbitals with a frozen core, in def2-TZVPP, plus MP2's change on going to def2-QZVPP. It isn't extrapolated to a complete basis. Transition metals' outer s and p shells, and the d shells of Ga to Br and In to I, are correlated in these valence bases with no counterpoise correction, which overbinds their saddles and complexes (by up to 26 kJ/mol, or 39%, in a few tests in MP2).", "thermal_terms": "Ideal gases at 1 bar, of rigid rotors with unscaled harmonic vibrations, each in one conformer. The entropy of modes under about 100 cm⁻¹ is damped by Grimme's formula. All the methods share these terms."}, "known_errors": ["Against measurements on small molecules, ωB97M-V missed three of our five marks. Its reaction enthalpies are off by 7 kJ/mol on average (8%) in 27 cases with no transition metal, which passed, and by 20 (24%) in 14 with one, which missed. Its 16 rates of abstraction are off threefold on average, which passed. Its 12 other rates are off twentyfold, and their changes between like cases by 106%, which missed. The worst are its only two of transition metals: Ti(NMe2)4 with NH3 is ten million times too slow, for no known reason, and Fe(CO)4 with H2, which changes spin, 20,000 times too fast. Its 20 activation energies are off by 7 kJ/mol (42%), which missed. In that order CCSD(T), which lacks that Ti case, is off by 6%, 16%, elevenfold, eightfold and 21%. Four more cases have no calculated rate. Nearly all the rates are of silanes and germanes, and none is of Mo, W, Ru, Rh or Ir, nor of an exchange between centres, a silylation, an addition to an oxo or a transfer of O.", "In 47 random cases with a rate, most of them small, a separate search from other random starts gave one over ten times higher in 1 (2%), by 300,000 times, and over ten times lower in 2.", "DFT refines only the potential's lowest saddle for a stage, unless that fails. "], "molecules": {"Ni(CO)3": {"spin": "singlet", "charges_e": ["Ni -0.04"], "dipole_D": 0.0, "symmetry_number": 6}, "Cl2": {"spin": "singlet", "reacting_bonds": ["Cl–Cl 1.98 Å, order 1.10"], "charges_e": ["Cl -0.00"], "dipole_D": 0.0, "symmetry_number": 2}, "NiCl2(CO)3": {"spin": "triplet", "reacting_bonds": ["Ni–Cl 2.23 Å, order 0.87"], "charges_e": ["Ni +0.21"], "dipole_D": 3.11, "symmetry_number": 2}}, "the_parted_bond_in_the_product": "Cl–Cl 4.37 Å, order 0.00", "reaction_enthalpy_at_298_K_kJ_mol": {"ωB97M-V": -195.6, "PW6B95-D3(BJ)": -177.6, "PBE0-D3(BJ)": -163.0, "r²SCAN-D4": -112.4, "CCSD(T)": -150.8, "range": "83.2 kJ/mol, 52% of their mean size", "signs": "agree"}, "of_which_zero_point_kJ_mol": -2.1, "reaction_entropy_at_298_K_J_mol_K": -99.3, "ωB97M-V_reaction_free_energy_at_1_bar_kJ_mol": {"100 °C": -157.6, "200 °C": -146.5, "300 °C": -135.5, "400 °C": -124.5}, "paths": [{"whole_spin": "singlet", "tries": 240, "path": "None was found, which doesn't show that the reaction is slow."}, {"whole_spin": "triplet", "tries": 192, "path": "The lowest that one search found, which DFT didn't confirm whole, so it has no rate. A lower one may exist.", "another_search": "Those tries were in two searches, of which the other gave a path that DFT didn't confirm whole.", "stages": [{"no_way_in": "The potential has a fall into the product, but in ωB97X-D3(BJ) that starts 183 kJ/mol above the free reactants in their lowest states, so it says nothing of their barrier."}]}], "run_times": ["search over shapes, conformers and spins, with the learned potential OrbMol-v2, 3 runs (2 to 9 atoms): 12 to 27 s each on 4 vCPUs (AMD EPYC).", "ωB97X-D3(BJ) relaxations and vibrations, and single points in four functionals, in PySCF, 2 runs (7 to 9 atoms): 214 to 1,510 s each on 8 vCPUs (AMD EPYC, Intel Xeon).", "ωB97X-D3(BJ) relaxations and vibrations, and single points in four functionals, in PySCF (2 atoms): 15 s on 4 vCPUs (Intel Xeon).", "search for a reaction's path, with the learned potential OrbMol-v2, 4 runs (9 atoms): 146 to 264 s each on 16 vCPUs (AMD EPYC, Intel Xeon).", "ωB97X-D3(BJ) saddle search and vibrations, and single points in four functionals, in PySCF (9 atoms): 14,391 s on 8 vCPUs (AMD EPYC).", "ωB97X-V saddle search and vibrations, and single points in four functionals, in PySCF (9 atoms): 10,932 s on 32 vCPUs (AMD EPYC).", "ωB97X-D3(BJ) single points along a path, in PySCF (9 atoms): 2,745 s on 8 vCPUs (AMD EPYC).", "CCSD(T) in a triple-zeta basis, and MP2 in that and a quadruple-zeta one, in PySCF (7 atoms): 718 s on 16 vCPUs (AMD EPYC).", "CCSD(T) in a triple-zeta basis, and MP2 in that and a quadruple-zeta one, in PySCF (2 atoms): 20 s on 4 vCPUs (AMD EPYC).", "CCSD(T) in a triple-zeta basis, and MP2 in that and a quadruple-zeta one, in PySCF (9 atoms): 14,185 s on 32 vCPUs (AMD EPYC)."]}